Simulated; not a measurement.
{"formula": "LuThPd2", "space_group": "Amm2", "property": "orbital make-up of the electronic states", "method": {"name": "r²SCAN, with Löwdin's projections of the states", "program": "our DFT code", "known_error": "In our tests on 61 crystals, our DFT code and VASP agreed within 0.05 eV on a centre and 1 point on a share nine times in ten, but another choice of orbitals often changes a share by 10 to 60% of itself, and typically moves a centre by 0.1 eV, or by 0.3 for an early metal's d and 0.7 for a metal's p."}, "notes": ["Our DFT code projects the states on free atoms' orbitals, made orthogonal by Löwdin's method, and our own script averages over energy, so counts and shares are approximate.", "A shell's centre is the mean energy of the middle 80% of its filled states, over all its element's atoms, and its marks are the means around their 10% and 90% points. Its count includes its share of the bonds, so a formally empty shell has one too.", "Energies are from the Fermi level, and states are counted down to −12 eV, or −17 for Lu 5d and Th 6d. A shell may have gaps between its marks, so its centre is a mean and needn't be a level. Weight in a distant band can pull a mark far out, and the centre too.", "Densities of states are of both spins, and are converged to about 5%, except beside narrow peaks and in dips. Those at the Fermi level are averaged over about 0.1 eV, so beside a steep edge they take in its tail.", "The rest of the states lies in shells that aren't named, such as most elements' outer s, or in no orbital, as between the atoms. Most metals' empty p shells aren't projected on, so their neighbours' counts and shares take in part of that weight.", "The d shells of Lu and Th are wide enough to take in part of the neighbours' states, so their weight in the filled states and at the Fermi level can be too high.", "The f shell of Th is empty in the free atom, so its count is mixed in from other states, and its weight in the filled states and at the Fermi level depends much on the projection.", "r²SCAN puts Lu's filled 4f levels too high, so their centre is too shallow.", "These states are calculated without spin–orbit coupling, which would split Lu 4f, Th 5f and Th 6d."], "structure": {"cell": {"a": 4.568, "b": 3.752, "c": 10.612}, "sites": [["Lu", "2a", 0, 0, 0], ["Th", "2b", 0.5, 0, 0.2747], ["Pd", "2a", 0, 0, 0.7234], ["Pd", "2b", 0.5, 0, 0.5473]], "relaxed_in": "r²SCAN", "starting_structure": "a guess, made by putting other elements into another crystal's structure, and relaxing or resizing it with learned potentials"}, "values": {"filled_shells": {"Lu 5d": {"electrons_per_atom": 1.8, "centre_eV": -2.3, "lower_mark_eV": -4.6, "upper_mark_eV": -0.3}, "Lu 4f": {"electrons_per_atom": 14.0, "centre_eV": -5.28, "lower_mark_eV": -5.3, "upper_mark_eV": -5.2}, "Th 6d": {"electrons_per_atom": 2.8, "centre_eV": -2.58, "lower_mark_eV": -4.8, "upper_mark_eV": -0.3}, "Th 5f": {"electrons_per_atom": 0.5, "centre_eV": -2.28, "lower_mark_eV": -4.5, "upper_mark_eV": -0.2}, "Pd 4d": {"electrons_per_atom": 9.1, "centre_eV": -3.81, "lower_mark_eV": -4.7, "upper_mark_eV": -2.8}}, "states_at_the_fermi_level_per_eV_per_atom": 0.76, "mean_states_per_eV_per_atom_in_ranges_from_the_fermi_level": {"−1.5 to 0 eV": 0.49, "−0.3 to 0 eV": 0.63, "0 to 0.3 eV": 0.76, "0 to 1.5 eV": 0.9}, "shares_at_the_fermi_level_percent": {"Th 6d": 35, "Lu 5d": 25, "Th 5f": 11, "Pd 4d": 7, "the rest": 22}, "states_at_the_fermi_level_per_eV_per_atom_of_its_element": {"Lu 5d": 0.75, "Lu 4f": 0.001, "Th 6d": 1.07, "Th 5f": 0.34, "Pd 4d": 0.11}}, "ground_state": {"method": "r²SCAN", "program": "our DFT code", "energy_above_hull_meV_per_atom": 0, "magnetic_order": "none"}, "notes_on_the_results": {"notes": ["Within 1.5 eV of the Fermi level the density of states, per eV and atom and averaged over about 0.1 eV, is highest (1.52) at the upper end of that range. Within 1.5 eV of the Fermi level it is lowest (0.12) at the lower end of that range."]}, "run_times": {"this_property": ["Our DFT code, r²SCAN single point with density of states (4 atoms, 800 k-points, 5,415-point k-mesh for the density of states): 43 s on 16 vCPUs (Intel Xeon)."]}}